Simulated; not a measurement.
{"formula": "Y3Rh4In", "space_group": "R-3m", "property": "orbital make-up of the electronic states", "method": {"name": "r²SCAN, with Löwdin's projections of the states", "program": "our DFT code", "known_error": "In our tests on 61 crystals, our DFT code and VASP agreed within 0.05 eV on a centre and 1 point on a share nine times in ten, but another choice of orbitals often changes a share by 10 to 60% of itself, and typically moves a centre by 0.1 eV, or by 0.3 for an early metal's d and 0.7 for a metal's p."}, "notes": ["Our DFT code projects the states on free atoms' orbitals, made orthogonal by Löwdin's method, and our own script averages over energy, so counts and shares are approximate.", "A shell's centre is the mean energy of the middle 80% of its filled states, over all its element's atoms, and its marks are the means around their 10% and 90% points. Its count includes its share of the bonds, so a formally empty shell has one too.", "Energies are from the Fermi level, and states are counted down to −12 eV, or −17 for Y 4d, In 5s and In 5p. A shell may have gaps between its marks, so its centre is a mean and needn't be a level. Weight in a distant band can pull a mark far out, and the centre too.", "Densities of states are of both spins, and are converged to about 5%, except beside narrow peaks and in dips. Those at the Fermi level are averaged over about 0.1 eV, so beside a steep edge they take in its tail.", "The rest of the states lies in shells that aren't named, such as most elements' outer s, or in no orbital, as between the atoms. Most metals' empty p shells aren't projected on, so their neighbours' counts and shares take in part of that weight.", "The d shell of Y is wide enough to take in part of the neighbours' states, so its weight in the filled states and at the Fermi level can be too high.", "These states are calculated without spin–orbit coupling, which would split In 5p."], "caution": "The crystal's structure or ground state is in some doubt; see the notes after the results.", "values": {"filled_shells": {"Y 4d": {"electrons_per_atom": 2.0, "centre_eV": -2.76, "lower_mark_eV": -4.4, "upper_mark_eV": -0.8}, "Rh 4d": {"electrons_per_atom": 8.4, "centre_eV": -2.56, "lower_mark_eV": -3.7, "upper_mark_eV": -1.5}, "In 5s": {"electrons_per_atom": 1.1, "centre_eV": -6.47, "lower_mark_eV": -7.5, "upper_mark_eV": -2.0}, "In 5p": {"electrons_per_atom": 2.1, "centre_eV": -3.29, "lower_mark_eV": -4.6, "upper_mark_eV": -0.8}}, "states_at_the_fermi_level_per_eV_per_atom": 0.38, "mean_states_per_eV_per_atom_in_ranges_from_the_fermi_level": {"−1.5 to 0 eV": 0.43, "−0.3 to 0 eV": 0.26, "0 to 0.3 eV": 0.71, "0 to 1.5 eV": 0.6}, "shares_at_the_fermi_level_percent": {"Rh 4d": 43, "Y 4d": 30, "In 5p": 10, "In 5s": 1, "the rest": 15}, "states_at_the_fermi_level_per_eV_per_atom_of_its_element": {"Y 4d": 0.31, "Rh 4d": 0.33, "In 5s": 0.03, "In 5p": 0.31}}, "structure": {"cell": {"a": 4.755, "c": 23.229}, "sites": [["Y", "3a", 0, 0, 0], ["Y", "6c", 0, 0, 0.2449], ["Rh", "6c", 0, 0, 0.124], ["Rh", "6c", 0, 0, 0.3761], ["In", "3b", 0, 0, 0.5]], "relaxed_in": "r²SCAN", "starting_structure": "a guess, made by putting other elements into another crystal's structure, and relaxing or resizing it with learned potentials"}, "ground_state": {"method": "r²SCAN", "program": "our DFT code", "energy_above_hull_meV_per_atom": 17, "magnetic_order": "none"}, "notes_on_the_results": {"notes": ["Within 1.5 eV of the Fermi level the density of states, per eV and atom and averaged over about 0.1 eV, is highest (0.77) at +0.20 eV. Within 1.5 eV of the Fermi level it is lowest (0.25) at −0.15 eV.", "The remaining notes are on the crystal's structure and ground state.", "Learned potentials relaxed some other structures of this formula and put them higher, and DFT didn't calculate them, so one may still be lower."]}, "run_times": {"this_property": ["Our DFT code, r²SCAN single point with density of states (8 atoms, 9×9×9 k-mesh, 16×16×16 k-mesh for the density of states): 28 s on 16 vCPUs (AMD EPYC)."]}}